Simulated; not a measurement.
{"material": "Pm-3m PdCu₃(100) on P4/nmm BiOF(001)", "family": "metals on semiconductors and insulators", "design": {"substrate": "BiOF", "film": "PdCu3", "fit": 1}, "method": "One abrupt interface between two stoichiometric slabs in vacuum, at 0 K, with the film strained to the substrate. Indices are on the axes of each space group's standard setting. Each crystal was relaxed beforehand in r²SCAN+rVV10 in VASP. The learned potential PET-MAD ranked its faces and endings, and with D3 chose the arrangement, and but for magnetic metals and some other magnets set the film's thinning and inner displacements and each slab's far face, which DFT holds as they are. r²SCAN+rVV10 in our DFT code (PAW, 480 eV, dipole correction) relaxed up to 6 Å on each side of the interface, and the same atoms of each slab alone, for up to three pairs of endings. The values are those of the pair with the highest work of separation less the cost of its two cuts, which is the potential's less what the bare slabs gain in DFT. Band edges are those of the unstrained bulk crystals in HSE06, plus any spin–orbit shift, lined up by the atoms' potentials in each slab's middle, and followed to the interface along any field there. The spin–orbit shifts of BiOF are HSE06's own, on that build. They're how far the whole zone's edges move, against the mean potential, when the coupling is turned on.", "check_against_measurements": {"summary": "The barriers were compared with published measurements on 249 pairs, whatever face was measured and with a pair's two barriers related by its measured gap, and were 0.45 eV off for electrons and 0.53 for holes (root mean square), with the largest misses on wide gaps. Their differences between two substrates under one metal beat predicting none, though for electrons only narrowly without the gaps of over 5 eV, but those between two metals on one substrate didn't: they were 0.44 eV off against 0.38, though 70% of those measured at 0.2 eV or more had the right sign. The works were compared with those of 62 pairs, mostly from liquid drops on ceramics or glass and then raised by 28% (the median by which the solid metals' calculated surface energies exceed their liquids' measured surface tensions), and were 0.76 J/m² too high on average, most of all on nitrides, SiC and diamond, and their differences were worse than predicting none (1.04 against 0.54 J/m²). The dipole is unchecked. Where two metals' barriers were calculated to differ by 0.65 eV or more, the measured difference was typically a third of that, so a ranking of metals is the calculation's, and may not hold in real contacts. The 25 electron barriers that were calculated at 0.6 eV or less, with 1.5 eV or more for holes, were 0.5 eV too low on average. About a fifth of the library was added after this comparison: most of its magnets, ordered alloys and semimetals, every crystal of over 24 atoms, and those with Pr, Nd or a noble gas. Eleven electron barriers with those metals, seven of them Cr's, were then 0.77 eV off, or 0.43 without Cr on BN, which was 2.2 eV too low. Three more were stopped unfinished.", "properties": {"electron barrier": {"bar": "missed, with an error in a change of substrate of 0.63 eV, against a bar of 0.40 and 1.31 for predicting no change", "least_change_taken_as_resolved": "0.65 eV"}, "hole barrier": {"bar": "missed, with an error in a change of substrate of 0.80 eV, against a bar of 0.40 and 1.71 for predicting no change", "least_change_taken_as_resolved": "0.8 eV"}}, "failed": {"a barrier's change between two metals on one substrate": "an error of 0.44 eV, against a bar of 0.40 and 0.38 for predicting no change", "work of separation": "an error in a change of 1.04 J/m², against a bar of 0.45 and 0.54 for predicting no change"}}, "known_limit": "Against measurements of liquid metals on crystals with a gap, this method's works of separation did worse than predicting no change. They are those of ideal, clean faces, and can be many times the measured ones, above all on diamond, SiC and nitrides.", "warnings": ["Nothing tests how far the two crystals would react in time, or whether this interface could be grown. Other faces, endings or oxygen contents can give very different values."], "caution": "Some of these results are doubtful; see the notes after them.", "substrate": {"formula": "BiOF", "space_group": "P4/nmm", "lattice_lengths_A": [3.729, 3.729, 6.179], "face": "(001)", "cells_in_the_ending": 1, "outer_planes_before_relaxing": "F, Bi at 0.8 Å, O₂ at 2.1 Å", "on_the_relaxed_bare_face": "each element's outermost atom lies at a depth of 0.0 Å for F, 0.8 Å for Bi and 2.1 Å for O", "hse06_gap_eV": 4.09, "r2scan_rvv10_gap_without_spin_orbit_coupling_eV": 3.78, "spin_orbit_coupling_included": true, "bare_ionisation_energy_eV": 7.51, "bare_electron_affinity_eV": 3.42}, "film": {"formula": "PdCu3", "space_group": "Pm-3m", "lattice_lengths_A": [3.665, 3.665, 3.665], "face": "(100)", "cells_in_the_ending": 1, "outer_planes_before_relaxing": "PdCu, Cu₂ at 1.8 Å", "on_the_relaxed_bare_face": "each element's outermost atom lies at a depth of 0.0 Å for Pd and 0.1 Å for Cu", "note": "The lattice lengths are the unstrained crystal's, and the bare levels the strained film's.", "bare_work_function_eV": 4.95}, "fit": "1 cell of PdCu₃(100) on 1 of BiOF(001), with [001] along [100], in 13.9 Å² and 34 atoms; the film is strained by +1.7% and +1.7% in the plane and −2.3% along its normal", "values": {"electron_barrier_eV": 0.84, "hole_barrier_eV": 3.24, "work_of_separation_J_per_m2": 1.08, "shortest_distance_across_A": 2.1, "interface_dipole_eV": 0.69}, "standard_errors": {}, "definitions": {"electron_barrier_eV": "The substrate's conduction edge less the Fermi level.", "hole_barrier_eV": "The Fermi level less the substrate's valence edge.", "work_of_separation_J_per_m2": "The energy to part the interface into two relaxed slabs, with the film still strained.", "shortest_distance_across_A": "The shortest distance between an atom of the substrate and one of the film.", "interface_dipole_eV": "How far joining raises the film's levels against the substrate's, from where a common vacuum level puts them."}, "search": ["the learned potential PET-MAD, with D3's dispersion, relaxed 32 placings of 2 pairs of endings, and has a work of separation of 1.19 J/m² for this one", "BiOF ends, before relaxing and in one cell of its face, in F, Bi at 0.8 Å, O₂ at 2.1 Å", "PdCu₃ ends, before relaxing and in one cell of its face, in PdCu, Cu₂ at 1.8 Å"], "other_endings": ["in the same DFT with PdCu₃ ending in Cu₂, PdCu at 1.8 Å, which ranks 0.15 J/m² behind: electron barrier 0.47 eV, hole barrier 3.61 eV, dipole +0.72 eV and work of separation 0.93 J/m², with a bare work function of 4.62 eV for PdCu₃ and Cu–F nearest across (its joined cell's furthest atom, of F, moved 0.10 Å)"], "bonding": "shortest distance across 2.10 Å (Cu–F, the film's atom first); contacts within 1.17 times their covalent radii and 0.7 Å of both atoms' shortest: Cu–F 7.2 per nm² at 2.10 Å, Pd–Bi 7.2 per nm² at 2.85 Å", "structure": {"cell_A": [[3.729, 0.0, 0.0], [0.0, 3.729, 0.0], [0.0, 0.0, 44.8]], "symbols": "F Bi O O Bi F F Bi O O Bi F F Bi O O Bi F Cu Cu Pd Cu Cu Cu Pd Cu Cu Cu Pd Cu Cu Cu Pd Cu", "substrate_atoms": 18, "positions_from_the_learned_potential_A": [[2.0, 0.17, 6.93], [3.63, 1.75, 7.75], [3.71, 3.71, 9.06], [1.84, 1.85, 9.06], [1.82, 3.67, 10.35], [0.05, 1.94, 11.22], [1.86, 0.0, 13.1], [0.0, 1.86, 13.95], [0.0, 0.0, 15.25], [1.86, 1.86, 15.25], [1.86, 0.0, 16.55], [0.0, 1.86, 17.4], [1.95, 0.01, 19.32], [3.7, 1.86, 20.13], [0.0, 3.73, 21.44], [1.86, 1.86, 21.44], [1.86, 3.72, 22.71], [0.02, 1.88, 23.49], [0.05, 0.0, 37.87], [1.91, 1.87, 37.87], [1.91, 0.0, 36.15], [0.05, 1.87, 36.14], [0.05, 0.0, 34.36], [1.91, 1.87, 34.36], [1.92, 0.0, 32.6], [0.05, 1.87, 32.6], [0.05, 0.0, 30.81], [1.92, 1.87, 30.81], [1.92, 0.0, 29.05], [0.05, 1.87, 29.05], [0.05, 0.0, 27.28], [1.91, 1.87, 27.28], [1.91, 0.0, 25.52], [0.05, 1.87, 25.54]], "relaxed_positions_A": [[2.0, 0.17, 6.93], [3.63, 1.75, 7.75], [3.71, 3.71, 9.06], [1.84, 1.85, 9.06], [1.82, 3.67, 10.35], [0.05, 1.94, 11.22], [1.86, 0.0, 13.1], [0.0, 1.86, 13.95], [0.0, 0.0, 15.25], [1.86, 1.86, 15.25], [1.86, 0.0, 16.55], [0.0, 1.86, 17.4], [1.87, -0.0, 19.28], [3.75, 1.87, 20.14], [0.02, 3.73, 21.43], [1.88, 1.86, 21.43], [1.88, 3.73, 22.72], [0.02, 1.87, 23.49], [0.04, 0.0, 37.97], [1.9, 1.87, 37.97], [1.9, 0.0, 36.24], [0.04, 1.87, 36.24], [0.04, 0.0, 34.46], [1.9, 1.87, 34.46], [1.9, 0.0, 32.7], [0.04, 1.87, 32.7], [0.04, 0.0, 30.91], [1.9, 1.87, 30.91], [1.9, 0.0, 29.13], [0.04, 1.87, 29.12], [0.04, 0.0, 27.33], [1.9, 1.87, 27.33], [1.9, 0.0, 25.56], [0.04, 1.87, 25.6]], "largest_force_eV_per_A": 0.044}, "notes_on_the_results": {"warnings": ["The comparison with measurements had no search of the whole zone, and took every spin–orbit shift from r²SCAN, so it doesn't test how the edges of BiOF are found here."]}, "run_times": ["structure search with the learned potential PET-MAD and D3 (34 atoms): 103 s on 16 vCPUs (AMD EPYC).", "r²SCAN+rVV10 potentials and edges of a bulk crystal in our DFT code (6 atoms): 4 s on 16 vCPUs (AMD EPYC).", "HSE06 band edges of a bulk crystal in our DFT code (6 atoms): 6 s on 16 vCPUs (AMD EPYC).", "r²SCAN+rVV10 relaxation of a slab in our DFT code, 5 runs (16 to 34 atoms): 14 to 154 s each on 16 vCPUs (AMD EPYC).", "r²SCAN+rVV10 single point of a slab in our DFT code, 5 runs (16 to 34 atoms): 22 to 144 s each on 16 vCPUs (AMD EPYC).", "HSE06 band edges of BiOF, at listed points and over the zone, in our DFT code (6 atoms): 12 s on 16 vCPUs (AMD EPYC).", "HSE06 band edges of BiOF over the zone, without and with spin–orbit coupling, each started from r²SCAN, in our DFT code (6 atoms): 38 s on 16 vCPUs (Intel Xeon)."]}